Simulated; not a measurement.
{"formula": "ZnZrO3", "space_group": "R-3c", "property": "elastic stiffness", "method": {"name": "r²SCAN, from the stresses under strains of about 1% with the atoms relaxed, at 0 K", "program": "dft", "known_error": "In our tests of r²SCAN on semiconductors and insulators without moments, the bulk modulus was typically 6% from the measured one (167 crystals), and the shear modulus 4%, mostly too high (57)."}, "notes": ["The constants are the independent ones, in Voigt's notation, with x along a and y in the plane of a and b.", "The first three moduli are a polycrystal's, as Hill's means of Reuss's and Voigt's bounds, and they give the sound speeds and the Debye temperature. The hydrostatic bulk modulus is a single crystal's, in the limit of zero pressure. The minimum conductivity is Cahill's estimate of what vibrations alone would carry in the same solid fully disordered, at high temperature, and isn't the crystal's.", "An elastically stable crystal can still have unstable vibrations.", "The remaining notes are on the crystal's structure and ground state.", "The gap in r²SCAN is typically 20 to 30% too narrow, by our tests."], "structure": {"cell": {"a": 5.346, "c": 14.573}, "sites": [["Zn", "6a", 0, 0, 0.25], ["Zr", "6b", 0, 0, 0], ["O", "18e", 0.3575, 0, 0.25]], "relaxed_in": "r²SCAN", "starting_structure": "a guess, made by putting other elements into a known structure and scaling its cell"}, "values": {"bulk_modulus_GPa": 195, "shear_modulus_GPa": 81.5, "young_modulus_GPa": 215, "poisson_ratio": 0.32, "elastically_stable": true, "elastic_constants_GPa": {"C11": 351, "C12": 184, "C13": 131, "C33": 227, "C44": 84.4, "C14": -9.9}, "density_g_per_cm3": 5.65, "hydrostatic_bulk_modulus_GPa": 187, "bulk_modulus_bounds_GPa": [187, 202], "shear_modulus_bounds_GPa": [80.3, 82.6], "universal_anisotropy_index": 0.22, "bulk_over_shear_modulus": 2.39, "young_moduli_along_x_y_z_GPa": [230, 230, 163], "linear_compressibilities_along_x_y_z_per_TPa": [1.1, 1.1, 3.14], "longitudinal_sound_speed_km_per_s": 7.32, "transverse_sound_speed_km_per_s": 3.8, "mean_sound_speed_km_per_s": 4.25, "debye_temperature_K": 552, "minimum_lattice_thermal_conductivity_W_per_m_K": 1.6}, "ground_state": {"method": "r²SCAN", "program": "dft", "energy_above_hull_meV_per_atom": 98, "magnetic_order": "none"}, "run_times": {"this_property": ["r²SCAN relaxation in a fixed cell for the elastic constants, 4 runs (10 atoms, 196 k-points): from 7 s (4 steps) to 11 s (5 steps) on 16 vCPUs (AMD EPYC), summing to 36 s."]}}